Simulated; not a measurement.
{"material": "C2/c Bi₂Ti₄O₁₁(100) on R-3m SnSb₂Te₄(0001)", "family": "junctions of semiconductors and insulators", "design": {"substrate": "SnSb2Te4", "film": "Bi2Ti4O11", "fit": 1}, "method": "One abrupt interface between two stoichiometric slabs in vacuum, at 0 K, with the film strained to the substrate. Indices are on the axes of each space group's standard setting. Each crystal was relaxed beforehand in r²SCAN+rVV10 in VASP. The learned potential PET-MAD ranked its faces and endings, and with D3 chose the arrangement, and but for magnetic metals and some other magnets set the film's thinning and inner displacements and each slab's far face, which DFT holds as they are. r²SCAN+rVV10 in our DFT code (PAW, 480 eV, dipole correction) relaxed up to 6 Å on each side of the interface, and the same atoms of each slab alone, for up to three pairs of endings. The values are those of the pair with the highest work of separation less the cost of its two cuts, which is the potential's less what the bare slabs gain in DFT. Band edges are those of the unstrained bulk crystals in HSE06, plus any spin–orbit shift from r²SCAN in VASP, lined up by the atoms' potentials in each slab's middle, and followed to the interface along any field there.", "check_against_measurements": {"summary": "The valence offsets were compared with published measurements on 103 pairs, whatever face was measured, and the conduction offsets on 40, many of them derived from measured gaps. They were 0.91 and 0.93 eV off (root mean square). Half of the valence offsets were within 0.38 eV, but 19 missed by over 1 eV, and the worst by 3.9 eV. Sorted afterwards, those with a face that is said to be made neutral by a partly filled plane, or with a warning of a field, did no better than predicting no change, and those with a gap of over 6 eV were about 1.2 eV off. The work and the dipole are unchecked. About a fifth of the library was added after this comparison: most of its magnets, ordered alloys and semimetals, every crystal of over 24 atoms, and those with Pr, Nd or a noble gas.", "properties": {"valence offset": {"bar": "missed, with a mean error in a change of 0.92 eV, against a bar of 0.35 and 1.76 for predicting no change", "least_change_taken_as_resolved": "0.95 eV"}, "conduction offset": {"bar": "missed, with a mean error in a change of 0.70 eV, against a bar of 0.35 and 1.42 for predicting no change", "least_change_taken_as_resolved": "0.95 eV"}}}, "known_limit": "Our DFT code often warns that a k-mesh, which is shifted off Γ, lacks the crystal's symmetry. For 107 bulk crystals with that warning, the HSE06 gaps were within 0.1 eV of VASP's. Its effect on the slabs is untested.", "warnings": ["Spin–orbit coupling may close or invert SnSb₂Te₄'s gap, which these edges don't allow for, so they may be out by a few tenths of an eV.", "Only those faces of Bi₂Ti₄O₁₁ that have small cells were tried, so it may have one of lower energy.", "Nothing tests how far the two crystals would react in time, or whether this interface could be grown. Other faces, endings or oxygen contents can give very different values."], "caution": "Some of these results are doubtful; see the notes after them.", "substrate": {"formula": "SnSb2Te4", "space_group": "R-3m", "lattice_lengths_A": [4.333, 4.333, 42.31], "face": "(0001)", "cells_in_the_ending": 1, "outer_planes_before_relaxing": "Te, Sb at 1.7 Å", "on_the_relaxed_bare_face": "each element's outermost atom lies at a depth of 0.0 Å for Te, 1.7 Å for Sb and 5.5 Å for Sn", "hse06_gap_eV": 0.22, "r2scan_rvv10_gap_without_spin_orbit_coupling_eV": 0.43, "spin_orbit_coupling_included": true, "bare_ionisation_energy_eV": 4.78, "bare_electron_affinity_eV": 4.56}, "film": {"formula": "Bi2Ti4O11", "space_group": "C2/c", "lattice_lengths_A": [14.6, 3.801, 14.941], "face": "(100)", "cells_in_the_ending": 1, "outer_planes_before_relaxing": "BiO, O at 0.8 Å, O at 1.3 Å, BiO at 2.1 Å (the cut goes through a plane of Bi₂O₂, and leaves it partly filled, with BiO)", "on_the_relaxed_bare_face": "each element's outermost atom lies at a depth of 0.0 Å for O, 0.2 Å for Bi and 2.5 Å for Ti", "note": "The lattice lengths are the unstrained crystal's, and the bare levels the strained film's.", "hse06_gap_eV": 3.56, "r2scan_rvv10_gap_without_spin_orbit_coupling_eV": 2.52, "spin_orbit_coupling_included": true, "bare_ionisation_energy_eV": 7.03, "bare_electron_affinity_eV": 3.47}, "fit": "2 cells of Bi₂Ti₄O₁₁(100) on 7 of SnSb₂Te₄(0001), with [010] along [10-10], in 113.8 Å² and 302 atoms; the film is strained by +1.5% and −1.3% in the plane and +0.2% along its normal", "values": {"valence_offset_eV": -2.18, "conduction_offset_eV": 1.16, "work_of_separation_J_per_m2": 0.17, "shortest_distance_across_A": 3.09, "interface_dipole_eV": 0.08, "alignment": "straddling (type I), with the lower conduction edge in SnSb₂Te₄ and the higher valence edge in SnSb₂Te₄"}, "standard_errors": {}, "definitions": {"valence_offset_eV": "The film's valence edge less the substrate's.", "conduction_offset_eV": "The film's conduction edge less the substrate's.", "work_of_separation_J_per_m2": "The energy to part the interface into two relaxed slabs, with the film still strained.", "shortest_distance_across_A": "The shortest distance between an atom of the substrate and one of the film.", "interface_dipole_eV": "How far joining raises the film's levels against the substrate's, from where a common vacuum level puts them."}, "search": ["the learned potential PET-MAD, with D3's dispersion, relaxed 32 placings, and has a work of separation of 0.18 J/m² for this one", "SnSb₂Te₄ ends, before relaxing and in one cell of its face, in Te, Sb at 1.7 Å", "Bi₂Ti₄O₁₁ ends, before relaxing and in one cell of its face, in BiO, O at 0.8 Å, O at 1.3 Å, BiO at 2.1 Å (the cut goes through a plane of Bi₂O₂, and leaves it partly filled, with BiO)"], "other_endings": [], "bonding": "shortest distance across 3.09 Å (O–Te, the film's atom first); contacts within 1.17 times their covalent radii and 0.7 Å of both atoms' shortest: none", "structure": {"cell_A": [[0.0, 7.505, 0.0], [-15.165, -3.752, 0.0], [0.0, 0.0, 64.8]], "symbols": "Te Sb Te Sn Te Sb Te Te Sb Te Sn Te Sb Te Te Sb Te Sn Te Sb Te Te Sb Te Sn Te Sb Te Te Sb Te Sn Te Sb Te Te Sb Te Sn Te Sb Te Te Sb Te Sn Te Sb Te Te Sb Te Sn Te Sb Te Te Sb Te Sn Te Sb Te Te Sb Te Sn Te Sb Te Te Sb Te Sn Te Sb Te Te Sb Te Sn Te Sb Te Te Sb Te Sn Te Sb Te Te Sb Te Sn Te Sb Te Bi O O O O Bi Ti Ti O O O O Ti Ti O O O O O O Ti Ti O O O O Ti Ti Bi Bi O O O O O O O O Bi Bi Ti Ti O O O O Ti Ti O O O O O O Ti Ti O O O O Ti Ti Bi Bi O O O O O O O O Bi Bi Ti Ti O O O O Ti Ti O O O O O O Ti Ti O O O O Ti Ti Bi O O O O Bi Bi O O O O Bi Ti Ti O O O O Ti Ti O O O O O O Ti Ti O O O O Ti Ti Bi Bi O O O O O O O O Bi Bi Ti Ti O O O O Ti Ti O O O O O O Ti Ti O O O O Ti Ti Bi Bi O O O O O O O O Bi Bi Ti Ti O O O O Ti Ti O O O O O O Ti Ti O O O O Ti Ti Bi O O O O Bi", "substrate_atoms": 98, "positions_from_the_learned_potential_A": [[-10.83, 1.25, 6.58], [-12.99, 0.01, 8.24], [-13.0, 2.5, 10.23], [-10.83, 1.25, 12.1], [-13.0, 0.0, 13.98], [-13.0, 2.5, 15.95], [-10.83, 1.25, 17.61], [-13.0, 0.0, 20.69], [-13.0, 2.5, 22.35], [-10.83, 1.25, 24.32], [-13.0, 0.0, 26.2], [-12.99, 2.49, 28.06], [-10.77, 1.28, 30.07], [-10.77, 3.79, 31.74], [-6.5, 1.25, 6.58], [-8.66, 0.01, 8.24], [-8.67, 2.5, 10.23], [-6.5, 1.25, 12.1], [-8.67, 0.0, 13.98], [-8.67, 2.5, 15.95], [-6.5, 1.25, 17.61], [-8.67, 0.0, 20.69], [-8.67, 2.5, 22.35], [-6.5, 1.25, 24.32], [-8.67, 0.0, 26.2], [-8.66, 2.51, 28.08], [-6.53, 1.23, 30.1], [-6.51, 3.76, 31.76], [-8.66, 5.01, 6.58], [-10.83, 3.76, 8.24], [-10.83, -1.25, 10.23], [-8.67, 5.0, 12.1], [-10.83, 3.75, 13.98], [-10.83, -1.25, 15.95], [-8.67, 5.0, 17.61], [-10.83, 3.75, 20.69], [-10.83, -1.25, 22.35], [-8.67, 5.0, 24.32], [-10.83, 3.75, 26.2], [-10.82, -1.24, 28.07], [-8.69, 5.02, 30.09], [-8.68, 0.01, 31.78], [-2.16, 1.25, 6.58], [-4.33, 0.01, 8.24], [-4.33, 2.5, 10.23], [-2.17, 1.25, 12.1], [-4.33, 0.0, 13.98], [-4.33, 2.5, 15.95], [-2.17, 1.25, 17.61], [-4.33, 0.0, 20.69], [-4.33, 2.5, 22.35], [-2.17, 1.25, 24.32], [-4.33, 0.0, 26.2], [-4.34, 2.51, 28.08], [-2.21, 1.25, 30.05], [-2.16, 3.74, 31.74], [-4.33, 5.01, 6.58], [-6.5, 3.76, 8.24], [-6.5, -1.25, 10.23], [-4.33, 5.0, 12.1], [-6.5, 3.75, 13.98], [-6.5, -1.25, 15.95], [-4.33, 5.0, 17.61], [-6.5, 3.75, 20.69], [-6.5, -1.25, 22.35], [-4.33, 5.0, 24.32], [-6.5, 3.75, 26.2], [-6.48, -1.23, 28.05], [-4.35, 4.98, 30.08], [-4.34, 0.0, 31.75], [-13.0, -2.5, 6.58], [-15.16, -3.75, 8.24], [-0.0, 2.5, 10.23], [-13.0, -2.5, 12.1], [-15.17, -3.75, 13.98], [-0.0, 2.5, 15.95], [-13.0, -2.5, 17.61], [-15.17, -3.75, 20.69], [-15.17, -1.25, 22.35], [-13.0, -2.5, 24.32], [0.0, 0.0, 26.2], [-0.0, 2.47, 28.06], [-12.98, -2.58, 30.01], [-13.04, -0.0, 31.6], [-15.16, 1.25, 6.58], [-2.16, 3.76, 8.24], [-2.17, 6.26, 10.23], [-15.17, 1.25, 12.1], [-2.17, 3.75, 13.98], [-2.17, 6.25, 15.95], [-0.0, 5.0, 17.61], [-2.17, 3.75, 20.69], [-2.17, 6.25, 22.35], [-0.0, 5.0, 24.32], [-2.17, 3.75, 26.2], [-2.2, 6.27, 28.04], [-0.03, 4.94, 30.0], [-0.02, 7.45, 31.64], [-1.98, 6.54, 58.1], [-3.42, 4.9, 58.22], [-0.52, 4.98, 57.42], [-5.96, -0.65, 57.0], [-2.96, -0.71, 56.23], [-4.48, 4.73, 56.41], [-7.3, -0.7, 55.75], [-0.03, 1.2, 55.67], [-0.26, 3.08, 55.48], [-7.82, 4.94, 55.84], [-9.26, -0.69, 54.94], [-1.68, 4.95, 54.68], [-1.91, 6.82, 54.33], [-9.39, 4.94, 54.41], [-6.25, -0.68, 54.33], [-13.6, -2.55, 54.7], [-3.61, -0.6, 53.62], [-11.06, -2.59, 53.67], [-8.44, 4.94, 52.91], [-1.02, 6.83, 52.77], [-12.82, -2.55, 53.09], [-5.22, -0.68, 52.8], [-5.43, 4.96, 52.45], [-13.11, -0.68, 52.64], [-14.47, -2.57, 51.63], [-6.88, -0.67, 51.63], [-7.2, 4.97, 51.51], [-14.78, -0.72, 51.51], [-2.59, 4.69, 51.04], [-10.18, -0.43, 51.03], [-11.65, -2.52, 50.96], [-4.08, -0.7, 50.96], [-8.75, 4.92, 50.28], [-1.16, 6.88, 50.27], [-6.27, 4.99, 49.71], [-13.85, -0.72, 49.71], [-3.36, 4.92, 49.01], [-10.94, -0.64, 49.01], [-12.43, -2.3, 48.94], [-4.84, -0.92, 48.94], [-7.81, 4.95, 48.47], [-0.24, 3.13, 48.47], [-0.54, 4.98, 48.35], [-8.13, -0.68, 48.36], [-9.58, 4.97, 47.49], [-2.0, 6.86, 47.49], [-2.23, 4.98, 47.11], [-9.81, -0.65, 47.12], [-6.52, 4.96, 47.13], [-14.1, -0.68, 47.13], [-3.91, 5.05, 46.33], [-11.5, -0.74, 46.33], [-8.89, -0.67, 45.55], [-1.31, 4.97, 45.54], [-13.19, -0.69, 45.56], [-5.61, 4.94, 45.56], [-5.83, -0.68, 45.18], [-13.42, -2.56, 45.18], [-14.87, -0.69, 44.32], [-7.28, 4.96, 44.32], [-7.6, -0.66, 44.2], [-0.01, 1.16, 44.2], [-2.99, 6.57, 43.73], [-10.58, -2.31, 43.72], [-12.05, -0.64, 43.65], [-4.47, 4.93, 43.65], [-9.15, -0.7, 42.97], [-1.56, 5.01, 42.96], [-6.67, -0.64, 42.4], [-14.25, -2.6, 42.4], [-3.76, -0.7, 41.71], [-11.34, -2.52, 41.71], [-12.83, -0.42, 41.63], [-5.24, 4.71, 41.64], [-8.21, -0.68, 41.16], [-0.64, 5.01, 41.16], [-0.9, 6.85, 40.92], [-8.49, 4.96, 41.09], [-9.96, -0.67, 40.22], [-2.36, 4.97, 40.08], [-2.62, 6.83, 39.57], [-10.18, 4.96, 39.87], [-6.98, -0.65, 39.76], [-14.34, -2.45, 39.95], [-4.36, -0.62, 38.99], [-11.78, -2.62, 39.04], [-9.16, 4.97, 38.33], [-1.84, 6.74, 37.95], [-13.5, -2.53, 38.37], [-6.05, -0.66, 38.25], [-6.16, 4.97, 37.71], [-13.67, -0.67, 37.89], [-0.05, 1.22, 37.36], [-7.58, -0.65, 36.86], [-8.12, 4.99, 36.9], [-0.24, 3.07, 37.01], [-10.87, -0.58, 36.31], [-12.48, -2.67, 36.42], [-9.44, 5.13, 35.63], [-15.05, -0.92, 35.24], [-12.09, -0.51, 34.6], [-13.6, -2.5, 34.6], [-1.98, 2.79, 58.1], [-3.42, 1.15, 58.22], [-0.52, 1.23, 57.42], [-5.96, 3.1, 57.0], [-2.96, 3.04, 56.23], [-4.48, 0.98, 56.41], [-7.3, 3.05, 55.75], [-0.03, 4.95, 55.67], [-0.26, 6.83, 55.48], [-7.82, 1.19, 55.84], [-9.26, 3.06, 54.94], [-1.68, 1.2, 54.68], [-1.91, 3.07, 54.33], [-9.39, 1.19, 54.41], [-6.25, 3.07, 54.33], [-13.6, 1.2, 54.7], [-3.61, 3.15, 53.62], [-11.06, 1.16, 53.67], [-8.44, 1.19, 52.91], [-1.02, 3.08, 52.77], [-12.82, 1.2, 53.09], [-5.22, 3.07, 52.8], [-5.43, 1.2, 52.45], [-13.11, 3.07, 52.64], [-14.47, 1.19, 51.63], [-6.88, 3.09, 51.63], [-7.2, 1.22, 51.51], [-14.78, 3.03, 51.51], [-2.59, 0.94, 51.04], [-10.18, 3.32, 51.03], [-11.65, 1.24, 50.96], [-4.08, 3.05, 50.96], [-8.75, 1.17, 50.28], [-1.16, 3.13, 50.27], [-6.27, 1.24, 49.71], [-13.85, 3.03, 49.71], [-3.36, 1.17, 49.01], [-10.94, 3.11, 49.01], [-12.43, 1.46, 48.94], [-4.84, 2.83, 48.94], [-7.81, 1.19, 48.47], [-0.24, 6.88, 48.47], [-0.54, 1.23, 48.35], [-8.13, 3.08, 48.36], [-9.58, 1.21, 47.49], [-2.0, 3.1, 47.49], [-2.23, 1.23, 47.11], [-9.81, 3.1, 47.12], [-6.52, 1.2, 47.13], [-14.1, 3.07, 47.13], [-3.91, 1.3, 46.33], [-11.5, 3.01, 46.33], [-8.89, 3.09, 45.55], [-1.31, 1.22, 45.54], [-13.19, 3.06, 45.56], [-5.61, 1.18, 45.56], [-5.83, 3.08, 45.18], [-13.42, 1.19, 45.18], [-14.87, 3.06, 44.32], [-7.28, 1.21, 44.32], [-7.6, 3.09, 44.2], [-0.01, 4.91, 44.2], [-2.99, 2.82, 43.73], [-10.58, 1.45, 43.72], [-12.05, 3.11, 43.65], [-4.47, 1.17, 43.65], [-9.15, 3.05, 42.97], [-1.56, 1.25, 42.96], [-6.67, 3.12, 42.4], [-14.25, 1.16, 42.4], [-3.76, 3.05, 41.71], [-11.34, 1.23, 41.71], [-12.83, 3.33, 41.63], [-5.24, 0.95, 41.64], [-8.21, 3.07, 41.16], [-0.64, 1.25, 41.16], [-0.98, 3.09, 40.96], [-8.51, 1.2, 41.09], [-9.97, 3.08, 40.23], [-2.31, 1.2, 40.0], [-2.6, 3.1, 39.59], [-10.19, 1.22, 39.9], [-6.99, 3.1, 39.75], [-14.47, 1.11, 39.84], [-4.37, 3.11, 39.01], [-11.84, 1.14, 39.16], [-9.21, 1.23, 38.33], [-1.81, 3.18, 37.97], [-13.48, 1.21, 38.34], [-6.03, 3.1, 38.26], [-6.17, 1.24, 37.72], [-13.8, 3.08, 38.11], [-15.02, 1.21, 36.94], [-7.64, 3.1, 36.79], [-8.12, 1.23, 36.92], [-0.24, 6.87, 37.05], [-10.98, 3.17, 36.19], [-12.34, 1.36, 36.58], [-9.44, 1.07, 35.66], [-14.95, 3.33, 35.28], [-12.08, 2.94, 34.39], [-13.5, 1.26, 34.77]], "relaxed_positions_A": [[-10.83, 1.25, 6.58], [-12.99, 0.01, 8.24], [-13.0, 2.5, 10.23], [-10.83, 1.25, 12.1], [-13.0, 0.0, 13.98], [-13.0, 2.5, 15.95], [-10.83, 1.25, 17.61], [-13.0, 0.0, 20.69], [-13.0, 2.5, 22.35], [-10.83, 1.25, 24.32], [-13.0, 0.0, 26.2], [-12.99, 2.49, 28.08], [-10.77, 1.29, 30.07], [-10.79, 3.8, 31.74], [-6.5, 1.25, 6.58], [-8.66, 0.01, 8.24], [-8.67, 2.5, 10.23], [-6.5, 1.25, 12.1], [-8.67, 0.0, 13.98], [-8.67, 2.5, 15.95], [-6.5, 1.25, 17.61], [-8.67, 0.0, 20.69], [-8.67, 2.5, 22.35], [-6.5, 1.25, 24.32], [-8.67, 0.0, 26.2], [-8.66, 2.51, 28.1], [-6.52, 1.24, 30.11], [-6.51, 3.77, 31.76], [-8.66, 5.01, 6.58], [-10.83, 3.76, 8.24], [-10.83, -1.25, 10.23], [-8.67, 5.0, 12.1], [-10.83, 3.75, 13.98], [-10.83, -1.25, 15.95], [-8.67, 5.0, 17.61], [-10.83, 3.75, 20.69], [-10.83, -1.25, 22.35], [-8.67, 5.0, 24.32], [-10.83, 3.75, 26.2], [-10.82, -1.24, 28.09], [-8.68, 5.03, 30.1], [-8.68, 0.02, 31.79], [-2.16, 1.25, 6.58], [-4.33, 0.01, 8.24], [-4.33, 2.5, 10.23], [-2.17, 1.25, 12.1], [-4.33, 0.0, 13.98], [-4.33, 2.5, 15.95], [-2.17, 1.25, 17.61], [-4.33, 0.0, 20.69], [-4.33, 2.5, 22.35], [-2.17, 1.25, 24.32], [-4.33, 0.0, 26.2], [-4.34, 2.51, 28.1], [-2.22, 1.25, 30.05], [-2.16, 3.75, 31.73], [-4.33, 5.01, 6.58], [-6.5, 3.76, 8.24], [-6.5, -1.25, 10.23], [-4.33, 5.0, 12.1], [-6.5, 3.75, 13.98], [-6.5, -1.25, 15.95], [-4.33, 5.0, 17.61], [-6.5, 3.75, 20.69], [-6.5, -1.25, 22.35], [-4.33, 5.0, 24.32], [-6.5, 3.75, 26.2], [-6.48, -1.24, 28.07], [-4.35, 5.0, 30.09], [-4.34, 0.01, 31.75], [-13.0, -2.5, 6.58], [-15.16, -3.75, 8.24], [-0.0, 2.5, 10.23], [-13.0, -2.5, 12.1], [-15.17, -3.75, 13.98], [0.0, 2.5, 15.95], [-13.0, -2.5, 17.61], [-15.17, -3.75, 20.69], [-15.17, -1.25, 22.35], [-13.0, -2.5, 24.32], [0.0, 0.0, 26.2], [-0.0, 2.48, 28.08], [-12.98, -2.57, 30.01], [-13.03, 0.01, 31.61], [-15.16, 1.25, 6.58], [-2.16, 3.76, 8.24], [-2.17, 6.26, 10.23], [-15.17, 1.25, 12.1], [-2.17, 3.75, 13.98], [-2.17, 6.25, 15.95], [0.0, 5.0, 17.61], [-2.17, 3.75, 20.69], [-2.17, 6.25, 22.35], [0.0, 5.0, 24.32], [-2.17, 3.75, 26.2], [-2.19, 6.26, 28.06], [-0.03, 4.96, 30.01], [-0.02, 7.46, 31.65], [-1.97, 6.54, 58.11], [-3.41, 4.9, 58.23], [-0.52, 4.98, 57.43], [-5.95, -0.65, 57.01], [-2.95, -0.71, 56.24], [-4.48, 4.74, 56.42], [-7.3, -0.7, 55.76], [-0.02, 1.2, 55.67], [-0.26, 3.08, 55.49], [-7.81, 4.94, 55.85], [-9.25, -0.68, 54.95], [-1.68, 4.95, 54.69], [-1.9, 6.82, 54.34], [-9.38, 4.95, 54.41], [-6.24, -0.68, 54.34], [-13.59, -2.54, 54.71], [-3.6, -0.6, 53.63], [-11.05, -2.58, 53.68], [-8.43, 4.94, 52.91], [-1.01, 6.83, 52.78], [-12.81, -2.55, 53.1], [-5.21, -0.68, 52.81], [-5.43, 4.96, 52.45], [-13.1, -0.68, 52.64], [-14.46, -2.56, 51.64], [-6.87, -0.66, 51.63], [-7.2, 4.97, 51.52], [-14.77, -0.72, 51.51], [-2.59, 4.7, 51.05], [-10.17, -0.43, 51.04], [-11.64, -2.51, 50.96], [-4.07, -0.7, 50.97], [-8.74, 4.93, 50.28], [-1.15, 6.89, 50.28], [-6.26, 5.0, 49.71], [-13.84, -0.72, 49.71], [-3.36, 4.93, 49.02], [-10.94, -0.64, 49.02], [-12.42, -2.29, 48.95], [-4.84, -0.92, 48.95], [-7.81, 4.95, 48.48], [-0.23, 3.13, 48.48], [-0.54, 4.98, 48.36], [-8.13, -0.67, 48.37], [-9.57, 4.97, 47.5], [-1.99, 6.86, 47.5], [-2.22, 4.98, 47.12], [-9.81, -0.65, 47.12], [-6.51, 4.96, 47.13], [-14.09, -0.68, 47.13], [-3.91, 5.05, 46.34], [-11.49, -0.73, 46.34], [-8.88, -0.66, 45.56], [-1.3, 4.97, 45.55], [-13.18, -0.69, 45.57], [-5.6, 4.94, 45.56], [-5.83, -0.67, 45.19], [-13.41, -2.56, 45.19], [-14.86, -0.69, 44.33], [-7.27, 4.97, 44.33], [-7.6, -0.65, 44.21], [-0.01, 1.16, 44.21], [-2.98, 6.57, 43.74], [-10.57, -2.3, 43.73], [-12.04, -0.64, 43.66], [-4.47, 4.93, 43.66], [-9.14, -0.7, 42.98], [-1.55, 5.01, 42.97], [-6.66, -0.63, 42.41], [-14.24, -2.59, 42.41], [-3.76, -0.7, 41.71], [-11.34, -2.51, 41.71], [-12.82, -0.42, 41.64], [-5.24, 4.71, 41.64], [-8.21, -0.68, 41.17], [-0.63, 5.01, 41.17], [-0.88, 6.86, 40.92], [-8.49, 4.96, 41.1], [-9.96, -0.67, 40.23], [-2.37, 4.98, 40.12], [-2.62, 6.83, 39.59], [-10.18, 4.96, 39.87], [-6.97, -0.64, 39.77], [-14.32, -2.42, 39.97], [-4.36, -0.61, 39.0], [-11.78, -2.64, 39.04], [-9.14, 4.99, 38.34], [-1.83, 6.71, 37.97], [-13.5, -2.54, 38.37], [-6.05, -0.65, 38.26], [-6.16, 4.97, 37.72], [-13.66, -0.67, 37.88], [-0.07, 1.21, 37.4], [-7.54, -0.64, 36.86], [-8.11, 5.0, 36.9], [-0.24, 3.05, 37.01], [-10.86, -0.6, 36.35], [-12.5, -2.71, 36.43], [-9.45, 5.2, 35.66], [-15.05, -0.97, 35.25], [-12.13, -0.52, 34.68], [-13.59, -2.49, 34.58], [-1.97, 2.79, 58.11], [-3.41, 1.15, 58.23], [-0.52, 1.23, 57.43], [-5.95, 3.1, 57.01], [-2.95, 3.04, 56.24], [-4.48, 0.98, 56.42], [-7.3, 3.06, 55.76], [-0.02, 4.95, 55.67], [-0.26, 6.83, 55.49], [-7.81, 1.19, 55.85], [-9.25, 3.07, 54.95], [-1.68, 1.2, 54.69], [-1.9, 3.07, 54.34], [-9.38, 1.19, 54.41], [-6.24, 3.07, 54.34], [-13.59, 1.21, 54.71], [-3.6, 3.15, 53.63], [-11.05, 1.17, 53.68], [-8.43, 1.19, 52.91], [-1.01, 3.08, 52.78], [-12.81, 1.2, 53.1], [-5.21, 3.07, 52.81], [-5.43, 1.21, 52.45], [-13.1, 3.08, 52.64], [-14.46, 1.19, 51.64], [-6.87, 3.09, 51.63], [-7.2, 1.22, 51.52], [-14.77, 3.04, 51.51], [-2.59, 0.95, 51.05], [-10.17, 3.33, 51.04], [-11.64, 1.24, 50.96], [-4.07, 3.05, 50.97], [-8.74, 1.17, 50.28], [-1.15, 3.13, 50.28], [-6.26, 1.24, 49.71], [-13.84, 3.04, 49.71], [-3.36, 1.18, 49.02], [-10.94, 3.11, 49.02], [-12.42, 1.46, 48.95], [-4.84, 2.83, 48.95], [-7.81, 1.2, 48.48], [-0.23, 6.89, 48.48], [-0.54, 1.23, 48.36], [-8.13, 3.08, 48.37], [-9.57, 1.22, 47.5], [-1.99, 3.11, 47.5], [-2.22, 1.23, 47.12], [-9.81, 3.1, 47.12], [-6.51, 1.21, 47.13], [-14.09, 3.08, 47.13], [-3.91, 1.3, 46.34], [-11.49, 3.02, 46.34], [-8.88, 3.09, 45.56], [-1.3, 1.22, 45.55], [-13.18, 3.07, 45.57], [-5.6, 1.19, 45.56], [-5.83, 3.08, 45.19], [-13.41, 1.19, 45.19], [-14.86, 3.07, 44.33], [-7.27, 1.21, 44.33], [-7.6, 3.1, 44.21], [-0.01, 4.91, 44.21], [-2.98, 2.82, 43.74], [-10.57, 1.45, 43.73], [-12.04, 3.12, 43.66], [-4.47, 1.18, 43.66], [-9.14, 3.05, 42.98], [-1.55, 1.26, 42.97], [-6.66, 3.12, 42.41], [-14.24, 1.16, 42.41], [-3.76, 3.05, 41.71], [-11.34, 1.24, 41.71], [-12.82, 3.34, 41.64], [-5.24, 0.96, 41.64], [-8.21, 3.07, 41.17], [-0.63, 1.26, 41.17], [-0.99, 3.09, 40.99], [-8.5, 1.2, 41.1], [-9.96, 3.09, 40.23], [-2.31, 1.21, 40.02], [-2.6, 3.1, 39.62], [-10.18, 1.21, 39.9], [-6.98, 3.1, 39.76], [-14.48, 1.08, 39.85], [-4.37, 3.12, 39.01], [-11.85, 1.14, 39.17], [-9.2, 1.23, 38.34], [-1.79, 3.21, 38.02], [-13.47, 1.2, 38.34], [-6.03, 3.11, 38.26], [-6.17, 1.25, 37.73], [-13.84, 3.07, 38.15], [-14.99, 1.21, 36.9], [-7.63, 3.11, 36.79], [-8.11, 1.23, 36.92], [-0.25, 6.87, 37.05], [-11.01, 3.15, 36.19], [-12.33, 1.41, 36.61], [-9.45, 1.03, 35.68], [-14.93, 3.36, 35.3], [-12.08, 2.91, 34.4], [-13.52, 1.26, 34.8]], "largest_force_eV_per_A": 0.052}, "notes_on_the_results": {"warnings": ["Bi₂Ti₄O₁₁'s bare levels, and so the dipole, are those of its partly filled plane, and may be far from a real surface's. So may the line-up, where the crystals hardly bond."]}, "run_times": ["structure search with the learned potential PET-MAD and D3 (302 atoms): 933 s on 16 vCPUs (AMD EPYC).", "r²SCAN+rVV10 potentials and edges of a bulk crystal in our DFT code, 2 runs (7 to 34 atoms): 6 to 15 s each on 16 vCPUs (AMD EPYC).", "HSE06 band edges of a bulk crystal in our DFT code (7 atoms): 11 s on 16 vCPUs (AMD EPYC).", "HSE06 band edges of a bulk crystal in our DFT code (34 atoms): 14 s on 60 vCPUs (AMD EPYC).", "r²SCAN+rVV10 relaxation of a slab in our DFT code, 3 runs (98 to 302 atoms): 66 to 3,967 s each on 16 vCPUs (AMD EPYC, Intel Xeon).", "r²SCAN+rVV10 single point of a slab in our DFT code (302 atoms): 739 s on 60 vCPUs (Intel Xeon).", "r²SCAN+rVV10 single point of a slab in our DFT code, 2 runs (98 to 204 atoms): 157 to 329 s each on 16 vCPUs (Intel Xeon)."]}